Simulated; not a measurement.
{"series": "Competing phases: a (hkl) superlattice of perovskite CaTiO₃ and CaZrO₃, with 1 and 1 planes of cations in turn, stress-free", "what_changes": "the layers' plane", "about": "These values are gathered from the members' own records, and the series may have further members that aren't given here. A pair of members is compared in the methods that have both. The methods disagree on it if two put it in opposite orders, each by more than any stated margin, and it's otherwise too close to tell if one is within that margin. Signs are counted likewise. A percentage is null where the mean size is within the margin. Agreement between methods doesn't show that they're right.", "quantities": [{"quantity": "its energy over the compounds into which it could split, in meV per formula unit", "methods_and_checks": ["DFT in VASP at 0 K, in small ordered cells, from structures that the learned potential PET-MAD proposed. Each functional has its own relaxations, but for HSE06, which is on the r²SCAN+rVV10 structures. For such cells it has no check against measurements."], "members": [{"member": "(001)", "r²SCAN+rVV10": 77.2, "PBEsol": 68.5, "LDA": 76.8, "HSE06": 74.5}, {"member": "(110)", "r²SCAN+rVV10": 91.3, "PBEsol": 78.8, "LDA": 96.7, "HSE06": 77.0}, {"member": "(111)", "r²SCAN+rVV10": 65.0, "PBEsol": 61.0, "LDA": 65.4, "HSE06": 60.3}], "agreement": {"margin": 1.5, "all methods": {"on_each_member's_sign": {"agree": 3, "disagree": 0}, "on_each_pair's_order": {"agree": 3, "disagree": 0}}, "PBEsol against r²SCAN+rVV10": {"on_each_member's_sign": {"agree": 3, "disagree": 0}, "on_each_pair's_order": {"agree": 3, "disagree": 0}, "mean_difference": -8.4, "mean_absolute_difference_as_percent_of_the_mean_size": 10.8, "mean_absolute_difference_in_changes_between_members_as_percent_of_their_mean_size": 32.3}, "LDA against r²SCAN+rVV10": {"on_each_member's_sign": {"agree": 3, "disagree": 0}, "on_each_pair's_order": {"agree": 3, "disagree": 0}, "mean_difference": 1.8, "mean_absolute_difference_as_percent_of_the_mean_size": 2.7, "mean_absolute_difference_in_changes_between_members_as_percent_of_their_mean_size": 22.1}, "HSE06 against r²SCAN+rVV10": {"on_each_member's_sign": {"agree": 3, "disagree": 0}, "on_each_pair's_order": {"agree": 3, "disagree": 0}, "mean_difference": -7.23, "mean_absolute_difference_as_percent_of_the_mean_size": 9.3, "mean_absolute_difference_in_changes_between_members_as_percent_of_their_mean_size": 44.1}}}]}